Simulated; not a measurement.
{"formula": "Y8Ge5S", "space_group": "I-4", "property": "magnetic ground state among collinear orders", "method": {"name": "r²SCAN", "program": "dft", "known_error": "On metals with no moment on V to Ni or in an f shell in our tests, it told rightly whether a magnet has a net moment or is an antiferromagnet in 4 of 7, gave moments to 7 of 18 that have no magnetic order, and made weak magnets' moments several times too large. Its competing phases and elements may have used any of our builds. Put on one zero, their energies agreed within 0.13 meV per atom in nine of ten, but about one magnetic run in fifty ended in another state."}, "notes": ["The moments are spins alone, and a site's is that within a sphere whose radius is about 0.4 of its atom's shortest bond.", "A label such as Y1 counts that element's sites, in the structure's order.", "The polarisation is averaged over about 0.1 eV."], "caution": "Some of these results are doubtful; see the notes after them.", "values": {"magnetic_order": "ferromagnetic", "kind_of_order_is_decided_in_this_method": true, "net_moment_μB_per_formula_unit": 1.95, "magnetisation_T": 0.067, "site_moments_μB": {"Y1": 0.1, "Y2": 0.11, "Ge1": -0.04, "Ge2": -0.04}, "spin_polarisation_at_fermi_level_percent": 72, "list_of_orders": [{"order": "parallel spins", "energy_meV_per_magnetic_atom": 0}, {"order": "no moments", "energy_meV_per_magnetic_atom": 4.0}]}, "structure": {"cell": {"a": 8.738, "c": 8.864}, "sites": [["Y", "8g", 0.0704, 0.3132, 0.9349], ["Y", "8g", 0.0642, 0.1883, 0.3057], ["Ge", "2a", 0, 0, 0], ["Ge", "8g", 0.1252, 0.2499, 0.6214], ["S", "2c", 0, 0.5, 0.25]], "relaxed_in": "r²SCAN", "starting_structure": "a guess, made by putting other elements into a known structure and scaling its cell"}, "ground_state": {"method": "r²SCAN", "program": "dft", "energy_above_hull_meV_per_atom": 71}, "notes_on_the_results": {"notes": ["By their coarse meshes of k-points, the list's energies can be several meV off.", "The pairs that S bridges at over 140° are Y–S–Y at 5.56 Å (160°). DFT often gives a metal weak moments that the real one lacks, so this one's may not be real.", "This is the lowest state found from eight collinear starts. The list's distances and energies, per Y, are from rougher runs with fewer k-points, on the structure relaxed from parallel spins. With the full k-points, and relaxed only where that promised a gain, the best other state lies 5.6 meV per Y higher."]}}